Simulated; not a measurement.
{"property": "local vibrational modes of a defect", "host": "α-Al₂O₃", "formula": "Al2O3", "defect": "C on a site of O paired with La on a site of Al", "symbol": "C_O–La_Al", "charge": "0", "space_group_of_the_host": "R-3c", "series": ["Local modes of C on a site of O paired with another defect, in α-Al₂O₃", "Local modes of C_O–La_Al in α-Al₂O₃, by charge", "Local modes of C_O–La_Al(0) across hosts"], "method": "Every value is calculated by DFT, and not measured, in the plane-wave PAW program VASP 6.6.1, and is in the meta-GGA r²SCAN unless it's under another method's name. The cell has 80 sites, on the lattice of r²SCAN in our DFT code, with one mean-value k-point, a cutoff of 500 eV and the PAW files Al, C_GW_new, La_GW and O_GW_new. Each run began with a rough one in PBEsol. The form and spin that it starts from were the lowest at this charge in HSE06, in a search of many sites, shapes and spins in our DFT code, on an earlier build, in which this charge is stable for some Fermi levels. That leaves out states whose carrier spreads into the host's bands. Such a search misses a lower form in about 4% of cases. r²SCAN relaxed that start, and moved the light atom (C#1) by ±0.02 Å along three axes. The other force constants began as the perfect supercell's in r²SCAN, with guessed springs for new bonds. Those that a local mode needs were then calculated, by further moves along it, until at least 95% of it lay along calculated moves. That analysis is by our own code. To compare methods, the screened hybrid HSE06 and the GGAs PBEsol and RPBE were each set to relax the defect in that cell, and to move it there along the highest of those modes, up to three (only the highest of a degenerate set), allowing for a small change in their shape. All keep that one lattice. Each method's own would change its values. There is no dispersion term, spin–orbit coupling, temperature or zero-point expansion of the lattice.", "lab_check": "For modes of heavier atoms, r²SCAN passed a check against 45 measured lines in semiconductors, with none in an oxide. It found no mode for one. Its harmonic values of the rest were 2.0% off on average and 9% at worst, and its changes between defects in one host were 8% off, with the right sign in 269 of the 270 that were over 3%. HSE06 was about 2% off, and PBEsol and RPBE 3 to 4% too low. Over both H and heavier atoms, 45 isotope shifts were 4.6% off. Most of the measured lines were read in abstracts, reviews and tables, and no mode in a gap of the host's bands was among them.", "known_error": "In 95 defects in oxides, nitrides and other crystals with wide gaps, a cell of about twice this size changed local modes by 0.5% on average and 2.6% at most, but for one that relaxed otherwise. A 2×2×2 k-mesh changed those of about 120 defects by 0.2% on average and 3% at most. Harder PAW files at 950 eV changed 115 defects' modes by 0.5% on average and 7% at most. Moving every atom changed three defects' by at most 0.2%. A mode near a band's edge can count as local in one cell and not in another, and one can be missed if it's weakly localised, above all in a gap, or if it lies mostly on a displaced neighbour. Under 1,000 cm⁻¹ HSE06's values, which come from its forces, are now and then rough. ", "definitions": "A local mode here lies outside the perfect crystal's phonon bands (over 1% above their top, or in a gap and 2.5% clear of them), and has at least 30% of its kinetic energy on the light atoms and their neighbours. The defect's other atoms may have modes of their own, which are given apart, and only where they were calculated and lie over 2% above the bands. The point group is that of the atoms within about 3 Å of the defect, to 0.05 Å. Modes that it makes degenerate are given as one, at their mean, since the cell's shape and its k-points can split them, and can lower the point group too. Wavenumbers are harmonic unless they're called anharmonic, and are for each element's commonest isotope. Whether a mode shows in infrared absorption or Raman scattering isn't calculated. A light atom's force constants and own wavenumbers are with every other atom held, along its three principal axes, and aren't lines of a spectrum. Its quartiles are those of the wavenumbers among which its kinetic energy along that axis is shared once all atoms move. Inside the host's bands these are rough, since they rest mostly on the perfect crystal's force constants, and are no sharp lines. A small v is a vacancy.", "structure_in_r²SCAN": {"shape": "One C lies 0.76 Å from a 4-fold site of O, with 1 O at 1.72 Å, 3 Al at 1.90 to 1.96 Å and 1 La at 2.17 Å. One La lies 0.63 Å from a 6-fold site of Al, with 1 C at 2.17 Å and 9 O at 2.18 to 3.01 Å. Those two atoms are 2.17 Å apart.", "point_group": "C1", "atoms_Å": {"C#1": "0.000 0.000 0.000", "O#2": "0.026 1.718 0.002", "Al#3": "0.999 0.510 1.532", "Al#4": "0.918 0.574 -1.565", "Al#5": "-1.579 -0.745 0.884", "La#6": "0.844 -1.986 -0.253", "O#7": "1.659 2.020 2.194"}, "largest_force_left_eV/Å": 0.008}, "electrons_in_r²SCAN": {"net_spin_μB": 0, "least_gap_within_one_spin_at_the_k_point_eV": 3.73, "energies_of_other_net_spins_above_it_unrelaxed_eV": {"2 μB": 2.9}}, "top_of_the_host's_phonon_bands_in_r²SCAN": "877 cm⁻¹, from the force constants of a perfect cell of 190 sites. Those lack the long-range field of the longest longitudinal optical waves, which may lie higher, or in a gap. Without that field a gap among the optical bands can also close, and a mode in it then isn't listed.", "local_modes": [{"r²SCAN_wavenumber_cm⁻¹": 991, "degeneracy": 1, "lies": "13% above the host's phonon bands", "shares_of_its_kinetic_energy": {"C#1": 0.75, "Al#4": 0.11, "Al#5": 0.03, "Al#3": 0.02}, "moves_for_a_longest_of_1": {"C#1": "-0.45 -0.13 0.88", "Al#3": "-0.06 -0.03 -0.08", "Al#4": "0.15 0.09 -0.19", "Al#5": "0.11 0.04 -0.08"}, "changes_of_bonds_with_those_moves": {"C#1–O#2": 0.15, "C#1–Al#3": -0.55, "C#1–Al#4": 1.24, "C#1–Al#5": -0.95, "C#1–La#6": 0.16}, "direction_of_C#1's_move": "28° from the c axis", "isotopes_in_r²SCAN": [{"change": "¹³C in place of ¹²C at C#1", "wavenumber_cm⁻¹": 963, "shift_cm⁻¹": -28.4}], "by_method_cm⁻¹": {"r²SCAN": 991, "HSE06": 994, "PBEsol": 979, "RPBE": 988}, "methods'_range_as_%_of_their_mean": 1.4}, {"r²SCAN_wavenumber_cm⁻¹": 891, "degeneracy": 1, "lies": "2% above the host's phonon bands, but so near them that the longest longitudinal optical waves, which the cell lacks, may reach it", "motion": "It mainly stretches Al#3–C#1.", "shares_of_its_kinetic_energy": {"C#1": 0.34, "Al#3": 0.18, "O#7": 0.09, "Al#4": 0.02}, "moves_for_a_longest_of_1": {"C#1": "-0.89 -0.04 -0.46", "O#2": "0.05 -0.06 0.02", "Al#3": "0.27 0.23 0.35", "Al#4": "0.09 0.10 -0.12", "O#7": "-0.19 -0.31 -0.24"}, "changes_of_bonds_with_those_moves": {"C#1–Al#3": 1.33, "C#1–Al#4": 0.23, "C#1–Al#5": -0.56, "C#1–La#6": 0.27}, "direction_of_C#1's_move": "63° from the c axis", "isotopes_in_r²SCAN": [{"change": "¹³C in place of ¹²C at C#1", "no_value": "It then mixes with other modes, or no longer counts as local."}], "by_method_cm⁻¹": {"r²SCAN": 891, "HSE06": 895, "PBEsol": 873, "RPBE": 880}, "methods'_range_as_%_of_their_mean": 2.5}], "light_atoms_in_r²SCAN": [{"atom": "C#1", "neighbours_Å": {"O#2": 1.718, "Al#3": 1.898, "Al#4": 1.903, "Al#5": 1.957, "La#6": 2.173}, "principal_axes": [{"axis": "-0.49 -0.11 0.87", "force_constant_eV/Å²": 36.0, "own_wavenumber_cm⁻¹": 904, "quartiles_cm⁻¹": [870, 990, 990]}, {"axis": "-0.87 0.09 -0.48", "force_constant_eV/Å²": 26.1, "own_wavenumber_cm⁻¹": 769, "quartiles_cm⁻¹": [680, 850, 890]}, {"axis": "0.02 0.99 0.14", "force_constant_eV/Å²": 16.7, "own_wavenumber_cm⁻¹": 615, "quartiles_cm⁻¹": [480, 680, 730]}]}], "bonds_by_method_Å": {"C#1–O#2": {"r²SCAN": 1.718, "HSE06": 1.638, "PBEsol": 1.669, "RPBE": 1.712}}, "host_crystal": {"primitive_cell_Å": ["-4.7596 0.0000 0.0000", "2.3798 -4.1219 0.0000", "-2.3798 1.3740 4.3321"], "supercell_matrices": {"80 sites": [[-2, -2, 0], [-2, 0, 0], [0, 0, -2]]}}, "run_times": ["r²SCAN relaxation, force constants and local modes, in VASP, in the small cell (80 atoms): 2,495 s on 16 vCPUs (AMD EPYC).", "HSE06 relaxation and displacements, in VASP, in the small cell, begun again by direct minimisation as density mixing had failed (80 atoms): 9,431 s on 16 vCPUs (AMD EPYC).", "PBEsol relaxation and displacements, in VASP, in the small cell (80 atoms): 259 s on 16 vCPUs (AMD EPYC).", "RPBE relaxation and displacements, in VASP, in the small cell (80 atoms): 320 s on 16 vCPUs (AMD EPYC).", "r²SCAN single point at another spin, in VASP, in the small cell (80 atoms): 168 s on 16 vCPUs (AMD EPYC)."]}